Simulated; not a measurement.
{"formula": "AlAsS4", "space_group": "I222", "property": "effective masses", "method": {"name": "r²SCAN+rVV10 without spin–orbit coupling or phonons, as the bare bands' conductivity masses, averaged over each edge's carriers at 300 K", "program": "The DFT code and BoltzTraP2 26.3.1", "known_error": "In our tests against HSE06 with spin–orbit coupling, r²SCAN's mean masses were 8% off for the electrons of 12 semiconductors and 13% off for the holes of nine, which were mostly too light."}, "notes": ["A carrier's mass is the harmonic mean over directions.", "The distance to the next band is the least at one k-point, among the states within 0.1 eV of the edge.", "Coordinates of k are in the reciprocal axes of the conventional cell.", "The remaining notes are on the crystal's structure and ground state.", "The gap in r²SCAN+rVV10 is typically 20 to 30% too narrow, by our tests."], "caution": "The crystal's structure or ground state is in some doubt; see the notes after the results.", "values": {"electron_mass_mₑ": 1.0, "electron_masses_by_direction_mₑ": {"along c": 0.72, "along b": 0.96, "along a": 1.9}, "electron_density_of_states_mass_mₑ": 1.0, "effective_density_of_conduction_states_at_300_K_per_cm3": 2.6e+19, "conduction_bottom_at": "zone-boundary point k = (0, 0, 1)", "distance_to_the_next_conduction_band_eV": 1.97, "hole_mass_mₑ": 2.0, "hole_masses_by_direction_mₑ": {"along b": 1.7, "along a": 1.8, "along c": 3.1}, "hole_density_of_states_mass_mₑ": 3.1, "effective_density_of_valence_states_at_300_K_per_cm3": 1.4e+20, "valence_top_at": "near k = (0, 0.62, 0)", "distance_to_the_next_valence_band_eV": 0.5}, "structure": {"cell": {"a": 5.825, "b": 5.914, "c": 8.911}, "sites": [["Al", "2a", 0, 0, 0], ["As", "2b", 0.5, 0, 0], ["S", "8k", 0.2383, 0.2923, 0.3714]], "relaxed_in": "r²SCAN+rVV10", "starting_structure": "a guess, made by putting other elements into another crystal's structure, and relaxing or resizing it with learned potentials"}, "ground_state": {"method": "r²SCAN+rVV10", "program": "dft", "energy_above_hull_meV_per_atom": 101, "magnetic_order": "none"}, "notes_on_the_results": {"notes": ["The remaining notes are on the crystal's structure and ground state.", "Another structure of this formula, one built by analogy with a form of AlPS₄, in space group P-42c, lies 14 meV per atom below the crystal."]}, "run_times": {"this_property": ["r²SCAN+rVV10 single point with band energies (6 atoms, 72 k-points, bands at 64 k-points): 10 s on 4 vCPUs (AMD EPYC).", "r²SCAN+rVV10 single point with band energies, 4 runs (6 atoms, 72 k-points): from 8 s (bands at 320 k-points) to 13 s (bands at 276 k-points) on 16 vCPUs (AMD EPYC), summing to 38 s.", "BoltzTraP2, band interpolation and Boltzmann transport (6 atoms, 3 bands, 529 irreducible k-points): 8 s on 4 vCPUs (AMD EPYC).", "Together these used 11 vCPU-minutes."]}}